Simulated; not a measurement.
{"subject": "a clean grain boundary", "material": "NiAl (CsCl type)", "boundary": "Σ19 (116)[1-10] symmetric tilt boundary", "method": "Plane-wave PAW DFT in our DFT code, at 0 K, without vibrations or spin–orbit coupling. The cell is a periodic bicrystal of 104 atoms, with two equivalent boundaries about 12 Å apart. r²SCAN relaxed its atoms (to 0.01 eV/Å, from a shaken start in place of the program's test for saddles) and its third vector, with the other two held at r²SCAN's bulk lattice. The boundary's energy is the bicrystal's excess over the perfect crystal, on the same k-points in the plane. The work of separation is the energy to part one boundary into two faces in the same repeat, so it has no plastic work and no larger reconstruction. The faces are as the cut leaves them, and may keep part of the boundary. r²SCAN relaxed the faces on a coarser mesh, and their energy is on the bicrystal's. The values in PBEsol and RPBE are single points on r²SCAN's structures, scaled evenly to each method's own bulk volume. The bicrystal's mesh has 72 k-points, a Gaussian smearing of 0.15 eV is extrapolated to none, and the smooth cutoff's middle is 480 eV in r²SCAN, 450 eV in PBEsol and 450 eV in RPBE. The search for lower electronic states was on for these energies.", "search": "Potentials only proposed the structures. 1,322 trials, many with annealing, varied the grains' slide and the boundary's number of atoms, in repeats of up to 2 coincidence cells, at the crystal's own composition. Most ran on the learned potential NEP89, and the learned potential PET-MAD ranked the best. The first two searches, which were independent, did not end on the same energy. r²SCAN relaxed 5 candidates, and this is the lowest that ended soundly, or the simplest within 0.003 J/m² plus 0.7% of it. The cut is the weakest that the potential found among 97 flat and wavy ones, with the two weakest compared in r²SCAN.", "lab_check": "Our energies of conducting compounds' boundaries have no lab check, as we found no usable measurement.", "our_tests": "These are of samples from all our crystals. Of 62 boundaries searched again, about three times as long and from other seeds, 4 fell by 3 to 5% in energy and no other by over 1%. In 30, grains 1.7 times as thick changed the energy by 1.3% on average (at most 6.5%), and the excess volume by 0.03 Å (10% of its mean). Relaxing 13 again, with no symmetry and the program's own tolerances and test for saddles, left 12 within 0.5%, while one grain of the other transformed. On six, VASP's r²SCAN was within 3% of our DFT code's in the work of separation, and in the energy within 4%, or 0.003 J/m² for a twin of 0.02.", "doubts": ["Its work of separation is an upper bound, as a larger repeat or a further search may find a weaker cut."], "geometry": {"relation": "The upper grain is the lower one turned by 180° about the boundary's normal.", "disorientation_deg": 26.5, "lower_grain's_directions": {"x": "[1-10]", "y": "[33-1]"}, "r²SCAN_lattice_constants_A": [2.864, 2.864, 2.864], "in_series": ["symmetric tilt about [1-10], at 26.5° (the tilt angle, which is 0° on (001))"]}, "boundary_energy_J_m2": {"r²SCAN": 1.152, "PBEsol": 1.08, "RPBE": 0.944}, "work_of_separation_J_m2": {"r²SCAN": 3.84, "PBEsol": 3.97, "RPBE": 3.14}, "agreement": "The methods agree on the sign of the boundary's energy, and span 18% of r²SCAN's value. The methods agree on the sign of the work of separation, and span 22% of r²SCAN's value.", "r²SCAN_form": {"about": "A bond joins unlike atoms within 3.1 Å, so any between like atoms go uncounted. An atom is disturbed if its nearest shells, of twelve or more atoms, lie, as a root mean square, over a tenth of the shortest bond from their places in either grain. A hole's radius is the distance from its middle to the nearest nucleus. Counts are for one boundary.", "excess_volume_A3_per_A2": 0.29, "repeat_in_coincidence_cells": 1, "repeat's_area_A2": 50.6, "the_boundary's_plane_is": "a glide plane", "disturbed_atoms_per_nm2": 39.6, "net_bonds_missing_per_nm2": 7.9, "bonds_cut_in_separation_per_nm2": 39.6, "shortest_distances_A": {"bicrystal": {"Al–Al": 2.57, "Al–Ni": 2.31, "Ni–Ni": 2.52}, "bulk": {"Al–Al": 2.86, "Al–Ni": 2.48, "Ni–Ni": 2.86}}, "roomiest_hole's_radius_A": {"bicrystal": 2.0, "bulk": 1.6}}, "r²SCAN_sites": {"about": "The 12 most disturbed of the boundary's unlike sites, and then the bulk's.", "columns": ["element", "height_over_the_boundary_A", "in_each_repeat", "bonds", "shortest_bond_A", "mean_bond_A", "voronoi_volume_A3"], "rows": [["Ni", 0.66, 2, 7, 2.31, 2.39, 11.0], ["Al", 0.61, 2, 7, 2.38, 2.41, 11.6], ["Al", 0.87, 2, 8, 2.36, 2.67, 14.6], ["Al", 0.73, 2, 8, 2.41, 2.52, 12.4], ["Ni", 1.15, 2, 8, 2.43, 2.61, 13.5], ["Al", 1.94, 2, 7, 2.4, 2.45, 12.1], ["Ni", 0.76, 2, 8, 2.44, 2.53, 12.2], ["Ni", 2.67, 2, 8, 2.45, 2.54, 12.4], ["Ni", 1.8, 2, 7, 2.38, 2.46, 12.1], ["Ni", 2.16, 2, 8, 2.39, 2.5, 12.0], ["Al", 2.65, 2, 8, 2.38, 2.49, 12.0], ["Ni", 3.14, 2, 8, 2.4, 2.51, 11.9], ["Ni", "bulk", null, 8, 2.48, 2.48, 11.7], ["Al", "bulk", null, 8, 2.48, 2.48, 11.7]]}, "r²SCAN_other_forms": [{"repeat_in_coincidence_cells": 2, "boundary_energy_J_m2": 1.26, "excess_volume_A3_per_A2": 0.3}, {"repeat_in_coincidence_cells": 2, "boundary_energy_J_m2": 1.266, "excess_volume_A3_per_A2": 0.29}], "r²SCAN_structure": {"about": "The relaxed bicrystal, in Cartesian Å. One boundary lies at z = 12.37, and the other at about 0.", "cell": [[4.05, 0.0, 0.0], [0.0, 12.483, 0.0], [0.0, 0.0, 24.737]], "atoms": ["Al 0.00 3.44 0.61", "Ni 0.00 9.79 0.66", "Al 2.02 5.52 0.73", "Ni 2.02 11.70 0.76", "Al 0.00 7.44 0.87", "Ni 0.00 1.05 1.15", "Ni 2.02 3.02 1.80", "Al 2.02 9.39 1.94", "Ni 0.00 5.28 2.16", "Al 0.00 11.40 2.32", "Al 2.02 0.80 2.65", "Ni 2.02 7.06 2.67", "Ni 0.00 8.97 3.14", "Al 0.00 2.77 3.16", "Al 2.02 4.76 3.55", "Ni 2.02 11.07 3.73", "Al 0.00 6.73 4.07", "Ni 0.00 0.50 4.15", "Ni 2.02 2.46 4.50", "Al 2.02 8.70 4.57", "Ni 0.00 4.44 4.99", "Al 0.00 10.67 5.05", "Ni 2.02 6.38 5.46", "Al 2.02 0.20 5.53", "Ni 0.00 8.36 5.91", "Al 0.00 2.16 5.97", "Al 2.02 4.08 6.40", "Ni 2.02 10.37 6.46", "Al 0.00 6.04 6.84", "Ni 0.00 12.35 6.91", "Al 2.02 8.06 7.32", "Ni 2.02 1.80 7.38", "Al 0.00 10.02 7.80", "Ni 0.00 3.78 7.87", "Ni 2.02 5.74 8.22", "Al 2.02 11.99 8.30", "Ni 0.00 7.66 8.64", "Al 0.00 1.48 8.82", "Al 2.02 3.48 9.21", "Ni 2.02 9.76 9.23", "Ni 0.00 11.67 9.70", "Al 0.00 5.44 9.72", "Al 2.02 7.32 10.05", "Ni 2.02 0.96 10.20", "Al 0.00 9.33 10.43", "Ni 0.00 3.22 10.57", "Ni 2.02 5.19 11.22", "Al 2.02 11.29 11.50", "Ni 0.00 7.02 11.61", "Al 0.00 0.73 11.64", "Ni 2.02 8.93 11.71", "Al 2.02 2.80 11.75", "Al 0.00 9.05 12.98", "Ni 0.00 2.69 13.03", "Al 2.02 6.97 13.10", "Ni 2.02 0.78 13.12", "Al 0.00 5.04 13.24", "Ni 0.00 11.43 13.52", "Ni 2.02 9.46 14.17", "Al 2.02 3.09 14.30", "Ni 0.00 7.20 14.53", "Al 0.00 1.08 14.69", "Al 2.02 11.68 15.02", "Ni 2.02 5.43 15.04", "Ni 0.00 3.52 15.51", "Al 0.00 9.72 15.53", "Al 2.02 7.72 15.92", "Ni 2.02 1.41 16.10", "Al 0.00 5.75 16.44", "Ni 0.00 11.98 16.52", "Ni 2.02 10.02 16.86", "Al 2.02 3.78 16.94", "Ni 0.00 8.04 17.35", "Al 0.00 1.82 17.42", "Ni 2.02 6.10 17.83", "Al 2.02 12.28 17.90", "Ni 0.00 4.13 18.28", "Al 0.00 10.32 18.34", "Al 2.02 8.40 18.76", "Ni 2.02 2.11 18.82", "Al 0.00 6.44 19.21", "Ni 0.00 0.14 19.28", "Al 2.02 4.43 19.69", "Ni 2.02 10.68 19.75", "Al 0.00 2.46 20.17", "Ni 0.00 8.71 20.24", "Ni 2.02 6.74 20.59", "Al 2.02 0.49 20.67", "Ni 0.00 4.83 21.01", "Al 0.00 11.00 21.18", "Al 2.02 9.01 21.57", "Ni 2.02 2.72 21.59", "Ni 0.00 0.81 22.07", "Al 0.00 7.04 22.09", "Al 2.02 5.16 22.42", "Ni 2.02 11.52 22.57", "Al 0.00 3.15 22.80", "Ni 0.00 9.27 22.94", "Ni 2.02 7.30 23.58", "Al 2.02 1.20 23.87", "Ni 0.00 5.46 23.98", "Al 0.00 11.76 24.01", "Ni 2.02 3.55 24.07", "Al 2.02 9.68 24.12"]}, "run_times": ["search for the boundary's low forms, on the learned potential NEP89 (in LAMMPS) and the learned potential PET-MAD, 4 runs: 766 to 1,180 s each on 16 vCPUs (AMD EPYC).", "r²SCAN relaxation of the bulk, in our DFT code (2 atoms): 13 s on 16 vCPUs (AMD EPYC).", "r²SCAN relaxation of one form of the boundary, with single points of it and of the perfect crystal, in our DFT code, 3 runs (104 to 108 atoms): 298 to 370 s each on 16 vCPUs (AMD EPYC).", "r²SCAN relaxation of one form of the boundary, with single points of it and of the perfect crystal, in our DFT code, 2 runs (216 to 220 atoms): 400 to 454 s each on 32 vCPUs (AMD EPYC).", "r²SCAN single points of the bicrystal and the perfect crystal, in our DFT code, 3 runs (104 to 220 atoms): 605 to 1,387 s each on 32 vCPUs (AMD EPYC).", "search for the weakest cut, on the learned potential PET-MAD (104 atoms): 91 s on 16 vCPUs (AMD EPYC).", "r²SCAN relaxation and single point of the cleaved cell, in our DFT code, 2 runs (104 atoms): 518 to 657 s each on 32 vCPUs (AMD EPYC).", "PBEsol relaxation of the bulk, in our DFT code (2 atoms): 12 s on 16 vCPUs (AMD EPYC).", "PBEsol single points of the bicrystal and the perfect crystal, in our DFT code (104 atoms): 548 s on 16 vCPUs (Intel Xeon).", "PBEsol single point of the cleaved cell, in our DFT code (104 atoms): 260 s on 32 vCPUs (Intel Xeon).", "RPBE relaxation of the bulk, in our DFT code (2 atoms): 17 s on 16 vCPUs (AMD EPYC).", "RPBE single points of the bicrystal and the perfect crystal, in our DFT code (54 atoms): 364 s on 16 vCPUs (AMD EPYC).", "RPBE single point of the cleaved cell, in our DFT code (104 atoms): 372 s on 32 vCPUs (AMD EPYC)."]}